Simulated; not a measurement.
{"property": "binding of a point defect to a dislocation", "host": "Nb", "host_structure": "bcc", "dislocation": "1/2⟨111⟩ edge dislocation", "burgers_vector": "1/2⟨111⟩, 2.83 Å long", "line": "⟨112⟩", "glide_plane": "{110}", "defect": "Rh in place of Nb", "series": ["Substitutes for Nb, and its vacancy, at the 1/2⟨111⟩ edge dislocation in Nb, by defect", "Rh in place of Nb at the dislocations of Nb, by dislocation", "Substitutional Rh at the 1/2⟨111⟩ edge dislocation in bcc elements, by host"], "definition": "The defect's energy in the perfect crystal less that at its best place found at the core, each over the same cell without it, so that a positive value means attraction. The defect is defined by the atoms added and removed, and may take any shape.", "cell": "A periodic cell of 414 atoms, 8.0 Å long along the line, has two straight dislocations of opposite sign. Each lies 20 Å from the nearest other, and the cell was strained to cancel its mean normal stresses across the line, which leaves shear stresses of up to 0.2 GPa. One dislocation takes the defect.", "method": "Plane-wave PAW DFT in our DFT code, at 0 K, with no vibrations or spin–orbit coupling. Every run has a cutoff of 330 eV (the middle of its fade, and below the program's default for many elements) and Gaussian smearing of 0.25 eV. PBEsol relaxed the structures, at its own lattice. The values in r²SCAN and RPBE are single points on those, scaled to each one's own volume. Each supercell's energy follows our DFT code's search for lower electronic states, magnetic ones included. The reference is a perfect supercell of 216 atoms with the same length along the line. Forces are under 0.02 eV/Å, with the atoms over 11 Å across the line from the defect held, on a 1×1×2 k-mesh that is shifted by a quarter step. Half-shifted meshes of 2×2×8 and 3×3×8 in the two cells, run from the same moments with no new search, change PBEsol's binding by +0.02 eV, which is added to each method's value. They also decide between places within 0.08 eV.", "search": "At the core the learned potential PET-MAD made 47 relaxations, from unlike sites and from random leaps. DFT relaxed 6 structures: the lowest of those and some sites picked for their strain or bonding. The perfect crystal was searched likewise, with 1 in DFT.", "known_errors": "This kind of calculation narrowly missed its check against measurements. r²SCAN gave 9 of 13 bindings within a factor of 1.5 (median error 18%), while H in Al, N in Fe, O in Ta and Ag in Al were 36 to 70% too weak. Differences between like cases had 13 of 16 signs right, but a median error of 53%, where 50% was allowed. That covers only the hosts Al, Fe, Ni, Cu, Ag, Ta and W. In a test with embedded-atom potentials, this cell bound a vacancy 8% more strongly in W and 2% more strongly in Fe than a cell over twice as wide. In 5 DFT repeats, a line at least half as long again changed the binding by 0.015 eV (3%) on average. In 11 random cases, a search twice as wide and from another seed changed none by over 0.03 eV (3%). On nine bindings in Al, Cu, Mo and W, eight of them in smaller cells, r²SCAN in VASP differed by 0.012 eV (2%) on average, and by at most 0.035 eV (9%). On 27 in Al, Nb and Ta it differed by 0.029 eV (4%) on average, and most for Fe, whose moments differed too: by 0.12 eV (14%) in Ta, and by 0.23 eV in Nb, where our DFT code found no binding. In 58 tests of r²SCAN, PBEsol and RPBE on small cells, these settings gave forces within 0.5% of those at 600 eV with the default cores.", "binding_energy_eV": {"PBEsol": 0.19, "r²SCAN": 0.18, "RPBE": 0.18}, "agreement": "All find attraction. They span 0.01 eV, or 5% of their mean size.", "by_place": {"about": "PBEsol's binding at each unlike place that it relaxed, on the relaxations' mesh, plus the finer meshes' change of the best place's binding. So the other rows can be 0.1 eV off.", "columns": ["x from the core's middle (Å)", "y", "the clean site's volume (% over the crystal's)", "nearest atoms", "binding (eV)"], "rows": [[-0.1, -0.8, -3.1, "12 Nb at 2.51–3.13 Å", 0.19], [0.8, -0.8, -3.5, "11 Nb at 2.51–3.11 Å", 0.17], [-1.0, -0.8, -3.5, "11 Nb at 2.51–3.11 Å", 0.16], [-1.9, -0.8, -3.3, "11 Nb at 2.51–3.13 Å", 0.09], [13.4, 0.0, 0.1, "14 Nb at 2.80–3.27 Å", -0.04, "between the dislocations"], [0.4, 1.9, 12.2, "10 Nb at 2.64–3.25 Å", -0.54]]}, "structures_in_PBEsol": {"about": "Of the main states. Atoms are given in Å from the guest, with z along the line, and at the core y normal to {110}. The crystal's nearest neighbours are 2.83 Å apart. A Löwdin charge depends on its basis, and suits only a comparison of the two places.", "clean_core": {"atoms_unlike_the_crystal's_by_common_neighbour_analysis_in_8.02_ang_of_line": {"other": 13}}, "at_the_core": {"ang_from_the_core's_middle": 0.9, "side": "the extra half-plane's (compressed)", "clean_site's_Voronoi_volume_percent_over_the_crystal's": -3.1, "nearest_atoms": "12 Nb at 2.51–3.13 Å", "ang_off_its_site": 0.19, "host_atoms_that_moved_over_0.3_bonds": 0, "Lowdin_charge_e": 0.2, "moment_added_to_the_cell_muB": 0.0, "atoms": ["Rh 0.00 0.00 0.00", "Nb 2.49 0.32 0.09", "Nb -2.49 0.35 -0.08", "Nb -0.90 -2.18 1.34", "Nb 0.89 -2.19 -1.33", "Nb 0.83 0.15 2.73", "Nb -0.83 0.16 -2.73", "Nb 0.49 2.57 1.33", "Nb -0.53 2.57 -1.33", "Nb 1.69 0.23 -2.53", "Nb -1.69 0.25 2.53", "Nb -1.83 -2.16 -1.33", "Nb 1.82 -2.17 1.33", "Nb 2.72 2.75 -1.28", "Nb -2.74 2.78 1.30"]}, "in_the_perfect_crystal": {"nearest_atoms": "14 Nb at 2.80–3.26 Å", "ang_off_its_site": 0.0, "host_atoms_that_moved_over_0.3_bonds": 0, "Lowdin_charge_e": 0.2, "moment_added_to_the_cell_muB": 0.0, "atoms": ["Rh 0.00 0.00 0.00", "Nb 0.93 -2.28 -1.32", "Nb -0.93 2.28 1.32", "Nb -0.94 -2.29 1.32", "Nb 2.80 0.00 0.00", "Nb -2.80 0.00 0.00", "Nb 0.94 2.29 -1.32", "Nb -0.93 0.00 -2.66", "Nb 0.93 0.00 2.66", "Nb 1.88 0.00 -2.66", "Nb -1.88 0.00 2.66", "Nb -1.88 -2.30 -1.34", "Nb -1.88 2.30 -1.34", "Nb 1.88 2.30 1.34", "Nb 1.88 -2.30 1.34"]}}, "run_times": ["PBEsol relaxation of the host alone in the dipole's cell, with a search for lower electronic states, in our DFT code (414 atoms): 116 s on one H200.", "a search of a defect's sites and shapes, with the learned potential PET-MAD, 2 runs (216 to 414 atoms): 56 to 149 s each on 16 vCPUs (AMD EPYC, Intel Xeon).", "PBEsol relaxation of the defect in the dipole's cell, with a search for lower electronic states, in our DFT code, 6 runs (414 atoms): 82 to 99 s each on one H100.", "PBEsol single point of the host alone in the dipole's cell, on a finer mesh, in our DFT code (414 atoms): 38 s on one H200.", "PBEsol single point of the defect in the dipole's cell, on a finer mesh, in our DFT code, 3 runs (414 atoms): 34 to 35 s each on one H100.", "r²SCAN single point of the defect in the dipole's cell, with a search for lower electronic states, in our DFT code (414 atoms): 134 s on one H100.", "r²SCAN single point of the host alone in the dipole's cell, with a search for lower electronic states, in our DFT code (414 atoms): 129 s on one H200.", "RPBE single point of the defect in the dipole's cell, with a search for lower electronic states, in our DFT code (414 atoms): 72 s on one H100.", "RPBE single point of the host alone in the dipole's cell, with a search for lower electronic states, in our DFT code (414 atoms): 71 s on one H200.", "PBEsol relaxation of the host alone in the perfect supercell, with a search for lower electronic states, in our DFT code (216 atoms): 700 s on 16 vCPUs (AMD EPYC).", "PBEsol relaxation of the defect in the perfect supercell, with a search for lower electronic states, in our DFT code (216 atoms): 28 s on one H100.", "PBEsol single point of the host alone in the perfect supercell, on a finer mesh, in our DFT code (216 atoms): 21 s on one H100.", "PBEsol single point of the defect in the perfect supercell, on a finer mesh, in our DFT code (216 atoms): 23 s on one H100.", "r²SCAN single point of the defect in the perfect supercell, with a search for lower electronic states, in our DFT code (216 atoms): 41 s on one H100.", "r²SCAN single point of the host alone in the perfect supercell, with a search for lower electronic states, in our DFT code (216 atoms): 1,502 s on 16 vCPUs (AMD EPYC).", "RPBE single point of the defect in the perfect supercell, with a search for lower electronic states, in our DFT code (216 atoms): 26 s on one H100.", "RPBE single point of the host alone in the perfect supercell, with a search for lower electronic states, in our DFT code (216 atoms): 779 s on 16 vCPUs (AMD EPYC)."]}